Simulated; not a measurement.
{"capacitor": "A film of wurtzite ZnO (0001), 8 cation planes thick, at the polar bulk's lattice, between Pt(111) electrodes", "model": "It's a periodic stack at 0 K, which starts as one domain with abrupt, coherent interfaces, though the search may move their outermost anions. One slab of the electrode joins the film's top to the next image's bottom, which shorts the capacitor. The cell's area is 27.1 Å², each plane has 3 of the film's cations, and the electrodes are strained onto it. Unless a change is named, the film starts stoichiometric, in whole bilayers. Polarisation is counted from the flat, layered form's, so it points to the metal-polar face.", "method": "Plane-wave PAW DFT in VASP 6.6.1 at 520 eV, with 6 irreducible k-points, Gaussian smearing of 0.15 eV and no spin. For each face the learned potential PET-MAD proposed structures, from a basin-hopping search of the registry and the outermost atoms' places, at one orientation of the electrode. Where it found several low ones, they were ranked by three DFT steps each, in a film of 6 cation planes whose middle was held as in the bulk. The whole stack's atoms and its third cell vector were then relaxed in r²SCAN+rVV10, with PET-MAD proposing the steps. Every other method is a single point on that structure. A barrier is the distance from the Fermi level to the film's band edge, extrapolated to its outermost cations along the straight line of the electrostatic potential at its middle's atoms, whose slope is the field. In a polar (001) fluorite that line is fitted with a tail from each face, which falls to 31% a plane, so its field is the one that the middle would have without the faces' distortions. r²SCAN+rVV10's edges are those of a crystal that repeats the film's middle, on a Γ-centred mesh and without spin–orbit coupling. Each other method's edges are those, moved by its difference from r²SCAN+rVV10 in the bulk. r²SCAN+rVV10, PBEsol, LDA and RPBE, whose gaps are too small, are each self-consistent in the whole stack. The values with HSE06's edges keep r²SCAN+rVV10's potential and Fermi level in the stack. Here HSE06 is also self-consistent in the whole stack, electrode included, on a coarser mesh of 2 irreducible k-points. Its difference from r²SCAN+rVV10 on that mesh is added to r²SCAN+rVV10's values on the usual one. A hybrid isn't reliable in metals, so neither HSE06 value is a reference for the other. As a second code, Quantum ESPRESSO 7.5 repeats PBEsol on the same structure and k-points, with PseudoDojo's norm-conserving pseudopotentials at 84 Ry.", "known_errors": "These ideal interfaces miss our marks against measured ones, which are rough, oxidised and full of defects. Our 52 barriers with HSE06's edges are a mean of 0.6 eV (28%) off, counting three that we couldn't calculate as wholly wrong, and their changes between electrodes 0.47 eV (94%), with 71% of signs right. In GaN the Fermi level always came out too near the valence band, by up to 1.2 eV. In our own tests, HSE06 in the whole stack differed from its edges alone by a mean of 0.15 eV, and by up to 0.7 (25%). An electrode twice as thick moved two stacks' barriers by up to 0.07 eV (3%), and Quantum ESPRESSO matched VASP's PBEsol barriers to a mean of 0.01 eV (under 1%). Faces of nearly the same energy can have very different barriers, and the search can miss a lower one. Between HfO₂, Hf₀.₅Zr₀.₅O₂ and ZrO₂ on one electrode, beyond the usual shift between those films, 30% of the barriers differed by over 0.25 eV (14% of their mean), and the worst by 2.5 eV, which can reverse the change on switching. So such a difference may come from the face that was found, and not from the film or electrode.", "numerical_checks": "The relaxation took 5 DFT points, and left a largest force of 0.017 eV/Å. A single point with spin ended with moments of up to 0.26 µB, on Pt, and an energy 0.029 eV a cell lower. A finer k-mesh moves PBEsol's barriers by up to 0.027 eV (3.8% of its gap), and the voltage across the film from 0.589 to 0.578 V (by 2%). Spin moves r²SCAN+rVV10's barriers by up to 0.008 eV (0.7% of its gap), and the voltage across the film from 0.635 to 0.641 V (by 1%).", "doubts": ["Some of these results are doubtful; see the notes after them."], "the_film's_bulk": {"lattice": "stress-free", "atoms_in_its_cell": 4, "that_cell's_r²SCAN+rVV10_edges_A": [3.227, 3.227, 5.199], "angles_deg": [90.0, 90.0, 120.0], "gaps_eV": {"r²SCAN+rVV10": 1.19, "PBEsol": 0.71, "LDA": 0.76, "RPBE": 0.91, "HSE06": 2.55}, "the_polar_phase's_r²SCAN+rVV10_polarisation_across_the_film_uC_per_cm2": 85.2, "its_PBEsol_optical_permittivity": 4.97}, "the_electrodes": {"crystal": "fcc Pt", "face": "Pt(111)", "r²SCAN+rVV10_bulk_a_b_c_A": [3.935, 3.935, 3.935], "principal_strains_to_fit_the_film_percent": [0.4, 0.4], "atomic_planes": 5, "atoms_in_its_first_plane": {"Pt": 4}}, "outcome_polarised_upwards": "It stays polar, with 102% of the bulk's polarisation across its middle.", "barriers_at_the_bottom_and_top_eV": {"HSE06's edges on r²SCAN+rVV10's line-up": {"for_electrons": [0.33, 0.97], "for_holes": [2.22, 1.58]}, "r²SCAN+rVV10": {"for_electrons": [-0.11, 0.52], "for_holes": [1.3, 0.67]}, "PBEsol": {"for_electrons": [-0.41, 0.18], "for_holes": [1.12, 0.53]}, "LDA": {"for_electrons": [-0.38, 0.2], "for_holes": [1.14, 0.56]}, "RPBE": {"for_electrons": [-0.26, 0.34], "for_holes": [1.17, 0.57]}, "HSE06 in the whole stack": {"for_electrons": [0.47, 1.22], "for_holes": [2.08, 1.33]}, "PBEsol in Quantum ESPRESSO": {"for_electrons": [-0.38, 0.21], "for_holes": [1.15, 0.56]}}, "upward_field_in_the_film_MV_per_cm": {"r²SCAN+rVV10": 3.5, "PBEsol": 3.2, "LDA": 3.2, "RPBE": 3.3, "HSE06 in the whole stack": 4.1, "PBEsol in Quantum ESPRESSO": 3.2}, "barriers_on_the_coarser_mesh_eV": {"r²SCAN+rVV10": {"for_electrons": [-0.13, 0.49], "for_holes": [1.32, 0.7]}, "HSE06": {"for_electrons": [0.45, 1.19], "for_holes": [2.1, 1.36]}}, "notes_on_the_results": {"doubts": ["In this stack, in r²SCAN+rVV10 a band edge at a face is within 0.3 eV of the Fermi level or past it, so carriers may spill into the film and screen it more than they would with the true gap."]}, "run_times": ["search for an interface's structure with the learned potential PET-MAD, 2 runs (44 atoms): 196 to 283 s each on 32 vCPUs (AMD EPYC).", "first relaxation of a capacitor with the learned potential PET-MAD, 6 runs (56 to 68 atoms): 13 to 21 s each on 8 vCPUs (AMD EPYC).", "PBEsol single points of a capacitor, and of a crystal that repeats its film's middle, in Quantum ESPRESSO (68 atoms): 1,604 s on 32 vCPUs (AMD EPYC)."]}